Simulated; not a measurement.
{"formula": "CaY15O24", "space_group": "C2", "property": "orbital make-up of the electronic states", "method": {"name": "r²SCAN, with Löwdin's projections of the states", "program": "our DFT code", "known_error": "In our tests on 61 crystals, our DFT code and VASP agreed within 0.05 eV on a centre and 1 point on a share nine times in ten, but another choice of orbitals often changes a share by 10 to 60% of itself, and typically moves a centre by 0.1 eV, or by 0.3 for an early metal's d and 0.7 for a metal's p."}, "notes": ["Our DFT code projects the states on free atoms' orbitals, made orthogonal by Löwdin's method, and our own script averages over energy, so counts and shares are approximate.", "A shell's centre is the mean energy of the middle 80% of its filled states, over all its element's atoms, and its marks are the means around their 10% and 90% points. Its count includes its share of the bonds, so a formally empty shell has one too.", "What a shell has below the lowest energy that is counted, as in the 2s bands of N, O and F, is left out, so its count can be short.", "Energies are from the Fermi level, and states are counted down to −12 eV. A shell may have gaps between its marks, so its centre is a mean and needn't be a level. Weight in a distant band can pull a mark far out, and the centre too.", "Densities of states are of both spins, and are converged to about 5%, except beside narrow peaks and in dips. Those at the Fermi level are averaged over about 0.1 eV, so beside a steep edge they take in its tail.", "The rest of the states lies in shells that aren't named, such as most elements' outer s, or in no orbital, as between the atoms. Most metals' empty p shells aren't projected on, so their neighbours' counts and shares take in part of that weight.", "The empty d shell of Ca is projected on for the shares, and not for the counts.", "The d shells of Ca and Y are wide enough to take in part of the neighbours' states, so their weight in the filled states and at the Fermi level can be too high.", "The remaining notes are on the crystal's structure and ground state.", "Without a U, r²SCAN can turn an insulating oxide or halide with moments into a metal.", "r²SCAN can give a metal moments that are too large, or that the real one lacks, and can choose the wrong order."], "caution": "The crystal's structure or ground state is in some doubt; see the notes after the results.", "structure": {"cell": {"a": 15.032, "b": 10.62, "c": 10.628, "beta": 135.02}, "sites": [["Ca", "2a", 0, 0.0014, 0], ["Y", "2a", 0, 0.4991, 0], ["Y", "2b", 0, 0.0642, 0.5], ["Y", "2b", 0, 0.5643, 0.5], ["Y", "4c", -0.0002, 0.7824, 0.2485], ["Y", "4c", 0.0007, 0.2814, 0.2502], ["Y", "4c", 0.2173, 0.0322, 0.4665], ["Y", "4c", 0.2175, 0.531, 0.9674], ["Y", "4c", 0.249, 0.7827, 0.2156], ["Y", "4c", 0.2503, 0.2816, 0.2827], ["O", "4c", 0.0975, 0.4116, 0.7068], ["O", "4c", 0.0983, 0.6511, 0.9894], ["O", "4c", 0.098, 0.9118, 0.489], ["O", "4c", 0.1023, 0.155, 0.2151], ["O", "4c", 0.1291, 0.6404, 0.4777], ["O", "4c", 0.1298, 0.141, 0.7816], ["O", "4c", 0.1299, 0.4236, 0.2813], ["O", "4c", 0.1337, 0.918, 0.9766], ["O", "4c", 0.14, 0.1829, 0.5215], ["O", "4c", 0.14, 0.3796, 0.0203], ["O", "4c", 0.1407, 0.6827, 0.7605], ["O", "4c", 0.1458, 0.8769, 0.2693]], "relaxed_in": "r²SCAN", "starting_structure": "a guess, made by putting other elements into another crystal's structure, and relaxing or resizing it with learned potentials"}, "values": {"filled_shells": {"Y 4d": {"electrons_per_atom": 1.2, "centre_eV": -1.89, "lower_mark_eV": -2.7, "upper_mark_eV": -0.8}, "O 2p": {"electrons_per_atom": 4.9, "centre_eV": -1.32, "lower_mark_eV": -2.4, "upper_mark_eV": -0.3}}, "states_at_the_fermi_level_per_eV_per_atom": 0.35, "mean_states_per_eV_per_atom_in_ranges_from_the_fermi_level": {"−1.5 to 0 eV": 1.24, "−0.3 to 0 eV": 0.95, "0 to 0.3 eV": 0.088, "0 to 1.5 eV": 0.018}, "shares_at_the_fermi_level_percent": {"O 2p": 95, "Y 4d": 2, "the rest": 3}, "states_at_the_fermi_level_per_eV_per_atom_of_its_element": {"Ca 3d": 0.031, "Y 4d": 0.02, "O 2p": 0.55}}, "ground_state": {"method": "r²SCAN", "program": "our DFT code", "energy_above_hull_meV_per_atom": 31, "magnetic_order": "ferromagnetic", "kind_of_order_is_decided_in_this_method": false}, "notes_on_the_results": {"notes": ["Within 1.5 eV of the Fermi level the density of states, per eV and atom and averaged over about 0.1 eV, is highest (1.66) at −0.50 eV. It stays above half of that from −2.73 to −0.12 eV, which reaches beyond those 1.5 eV. Within 1.5 eV of the Fermi level it is lowest (0.000) at the upper end of that range.", "The remaining notes are on the crystal's structure and ground state.", "The magnetic order is undecided, since no order with opposed spins was tried.", "The ground state's Fermi level lies less than 0.1 eV below a gap of about 4.6 eV, with 1 hole between them for every 40 atoms. A functional without exact exchange, or a high symmetry, can spread out a carrier that the real crystal traps."]}, "run_times": {"this_property": ["Our DFT code, r²SCAN single point with density of states, 2 runs (40 atoms, 5×5×5 k-mesh, 9×9×9 k-mesh for the density of states, spin-polarised): 17 min each on 16 vCPUs (AMD EPYC).", "Of these, the runs added for the analysis of the shells (methods run: r²SCAN) used 4.6 vCPU-hours.", "Of these, the runs added for the analysis of the Fermi level (methods run: r²SCAN) used 4.6 vCPU-hours.", "A calculation may also rest on runs that weren't added for it."]}}